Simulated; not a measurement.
{"property": "local vibrational modes of a defect", "host": "θ-Al₂O₃", "formula": "Al2O3", "defect": "an interstitial H", "symbol": "H_i", "charge": "+1", "space_group_of_the_host": "C2/m", "series": ["Local modes of an interstitial atom in θ-Al₂O₃", "Local modes of H_i in θ-Al₂O₃, by charge", "Local modes of H_i(+1) across hosts"], "method": "Every value is calculated by DFT, and not measured, in the plane-wave PAW program VASP 6.6.1, and is in the meta-GGA r²SCAN unless it's under another method's name. The cell has 100 sites, on the lattice of r²SCAN in our DFT code, with one mean-value k-point, a cutoff of 500 eV and the PAW files Al, H_GW and O_GW_new. Its charge has a uniform background, and its forces no correction for that. Each run began with a rough one in PBEsol, from neutral atoms, whose mismatch in charge can set off a BRMIX warning there. The form and spin that it starts from were the lowest at this charge in HSE06, in a search of many sites, shapes and spins in our DFT code, on an earlier build, in which this charge is stable for some Fermi levels. That leaves out states whose carrier spreads into the host's bands. Such a search misses a lower form in about 4% of cases. r²SCAN relaxed that start, and moved the light atom (H#1) by ±0.02 Å along three axes. The other force constants began as the perfect supercell's in r²SCAN, with guessed springs for new bonds. Those that a local mode needs were then calculated, by further moves along it, until at least 95% of it lay along calculated moves. That analysis is by our own code. To compare methods, the screened hybrid HSE06 and the GGAs PBEsol and RPBE were each set to relax the defect in that cell, and to move it there along the highest of those modes, up to three (only the highest of a degenerate set), allowing for a small change in their shape. All keep that one lattice. Each method's own would change its values. A stretch's anharmonic levels solve Schrödinger's equation on r²SCAN's curve along that mode alone. That leaves out its coupling to bends, rotation and the neighbours' own motion, which matters most for H between two atoms or in a strong hydrogen bond. There is no dispersion term, spin–orbit coupling, temperature or zero-point expansion of the lattice.", "lab_check": "For modes of H, r²SCAN passed a check against 43 measured lines, mostly stretches, in Si, Ge, III–V and II–VI compounds and oxides. Taking the anharmonic fundamental where one is given, it was 3.3% off on average and 12% at worst, and its changes between defects in one host were 15% off, with the right sign in all 61 that were over 3%. Ten of those stretches have only a harmonic value, which was 5% too high on average. With the same anharmonic shifts, HSE06 was about 4% off (mostly too high), PBEsol 6% (mostly too low) and RPBE 3%. Over both H and heavier atoms, 45 isotope shifts were 4.6% off. Most of the measured lines were read in abstracts, reviews and tables, and no mode in a gap of the host's bands was among them.", "known_error": "In 95 defects in oxides, nitrides and other crystals with wide gaps, a cell of about twice this size changed local modes by 0.5% on average and 2.6% at most, but for one that relaxed otherwise. A 2×2×2 k-mesh changed those of about 120 defects by 0.2% on average and 3% at most. Harder PAW files at 950 eV changed 115 defects' modes by 0.5% on average and 7% at most. Moving every atom changed three defects' by at most 0.2%. A mode near a band's edge can count as local in one cell and not in another, and one can be missed if it's weakly localised, above all in a gap, or if it lies mostly on a displaced neighbour. Under 1,000 cm⁻¹ HSE06's values, which come from its forces, are now and then rough. ", "definitions": "A local mode here lies outside the perfect crystal's phonon bands (over 1% above their top, or in a gap and 2.5% clear of them), and has at least 30% of its kinetic energy on the light atoms and their neighbours. The defect's other atoms may have modes of their own, which are given apart, and only where they were calculated and lie over 2% above the bands. The point group is that of the atoms within about 3 Å of the defect, to 0.05 Å. Modes that it makes degenerate are given as one, at their mean, since the cell's shape and its k-points can split them, and can lower the point group too. Wavenumbers are harmonic unless they're called anharmonic, and are for each element's commonest isotope. Whether a mode shows in infrared absorption or Raman scattering isn't calculated. A light atom's force constants and own wavenumbers are with every other atom held, along its three principal axes, and aren't lines of a spectrum. Its quartiles are those of the wavenumbers among which its kinetic energy along that axis is shared once all atoms move. Inside the host's bands these are rough, since they rest mostly on the perfect crystal's force constants, and are no sharp lines. A small v is a vacancy.", "structure_in_r²SCAN": {"shape": "One H lies between the sites, with 1 O at 0.97 Å.", "point_group": "Cs", "atoms_Å": {"H#1": "0.000 0.000 0.000", "O#2": "0.961 0.009 -0.155", "O#3": "-1.374 -1.411 0.886"}, "largest_force_left_eV/Å": 0.009}, "electrons_in_r²SCAN": {"net_spin_μB": 0, "least_gap_within_one_spin_at_the_k_point_eV": 6.2, "energies_of_other_net_spins_above_it_unrelaxed_eV": {"2 μB": 6.2}}, "top_of_the_host's_phonon_bands_in_r²SCAN": "955 cm⁻¹, from the force constants of a perfect cell of 190 sites. Those lack the long-range field of the longest longitudinal optical waves, which may lie higher, or in a gap. Without that field a gap among the optical bands can also close, and a mode in it then isn't listed.", "local_modes": [{"r²SCAN_wavenumber_cm⁻¹": 3592, "degeneracy": 1, "lies": "276% above the host's phonon bands", "motion": "It mainly stretches O#2–H#1.", "shares_of_its_kinetic_energy": {"H#1": 0.94, "O#2": 0.06}, "moves_for_a_longest_of_1": {"H#1": "-0.99 -0.01 0.11", "O#2": "0.06 0.00 -0.01"}, "changes_of_bonds_with_those_moves": {"H#1–O#2": 1.06}, "isotopes_in_r²SCAN": [{"change": "D in place of H at H#1", "wavenumber_cm⁻¹": 2611, "shift_cm⁻¹": -981.5, "ratio_of_H's_to_D's": 1.376}, {"change": "¹⁸O in place of ¹⁶O at O#2", "wavenumber_cm⁻¹": 3581, "shift_cm⁻¹": -10.9}], "anharmonic_in_r²SCAN": {"fundamental_cm⁻¹": 3411, "change_from_the_harmonic_%": -5.0, "first_overtone_cm⁻¹": 6635, "fundamental_with_D_cm⁻¹": 2516, "ratio_of_H's_to_D's": 1.356, "change_in_O#2–H#1_in_Å_and_energy_in_eV": ["-0.253 2.892", "-0.126 0.496", "0.000 0.000", "0.126 0.270", "0.253 0.823", "0.379 1.432", "0.506 1.999"]}, "by_method_cm⁻¹": {"r²SCAN": 3592, "HSE06": 3671, "PBEsol": 3382, "RPBE": 3483}, "methods'_range_as_%_of_their_mean": 8.2}, {"r²SCAN_wavenumber_cm⁻¹": 1074, "degeneracy": 1, "lies": "12% above the host's phonon bands", "motion": "H#1 moves across its bond to O#2: a bend, or wag.", "shares_of_its_kinetic_energy": {"H#1": 0.86, "O#2": 0.06}, "moves_for_a_longest_of_1": {"H#1": "0.13 0.01 0.99", "O#2": "0.02 0.00 -0.06"}, "isotopes_in_r²SCAN": [{"change": "D in place of H at H#1", "no_value": "It then mixes with other modes, or no longer counts as local."}, {"change": "¹⁸O in place of ¹⁶O at O#2", "wavenumber_cm⁻¹": 1071, "shift_cm⁻¹": -3.2}], "by_method_cm⁻¹": {"r²SCAN": 1074, "HSE06": 1070, "PBEsol": 1050, "RPBE": 1059}, "methods'_range_as_%_of_their_mean": 2.3}], "light_atoms_in_r²SCAN": [{"atom": "H#1", "neighbours_Å": {"O#2": 0.974}, "nearest_N_O_or_F_that_it_faces": "O#3, at 2.16 Å from it and 2.92 Å from O#2, with an angle of 134° at the H", "principal_axes": [{"axis": "-0.99 -0.01 0.11", "force_constant_eV/Å²": 45.2, "own_wavenumber_cm⁻¹": 3494, "quartiles_cm⁻¹": [3590, 3590, 3590]}, {"axis": "-0.11 -0.01 -0.99", "force_constant_eV/Å²": 3.91, "own_wavenumber_cm⁻¹": 1027, "quartiles_cm⁻¹": [1070, 1070, 1070]}, {"axis": "-0.01 1.00 -0.01", "force_constant_eV/Å²": 1.15, "own_wavenumber_cm⁻¹": 558, "quartiles_cm⁻¹": [300, 540, 700]}], "harmonic_zero_point_energy_saved_by_D_meV": 89}], "bonds_by_method_Å": {"H#1–O#2": {"r²SCAN": 0.974, "HSE06": 0.969, "PBEsol": 0.992, "RPBE": 0.981}, "H#1···O#3": {"r²SCAN": 2.159, "HSE06": 2.166, "PBEsol": 2.117, "RPBE": 2.119}}, "host_crystal": {"primitive_cell_Å": ["0.0000 2.9100 0.0000", "-1.3533 0.0000 5.4554", "5.9045 -1.4550 -0.0128"], "supercell_matrices": {"100 sites": [[-2, 1, 1], [-3, -1, -1], [0, -2, 0]]}}, "run_times": ["r²SCAN relaxation, force constants and local modes, in VASP, in the small cell (101 atoms): 1,904 s on 16 vCPUs (AMD EPYC).", "HSE06 relaxation and displacements, in VASP, in the small cell (101 atoms): 1,127 s on 32 vCPUs (Intel Xeon).", "PBEsol relaxation and displacements, in VASP, in the small cell (101 atoms): 284 s on 16 vCPUs (AMD EPYC).", "RPBE relaxation and displacements, in VASP, in the small cell (101 atoms): 360 s on 16 vCPUs (AMD EPYC).", "r²SCAN single point at another spin, in VASP, in the small cell (101 atoms): 140 s on 16 vCPUs (AMD EPYC)."]}